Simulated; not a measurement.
{"formula": "Ba2GeS3F2", "space_group": "Pnma", "property": "dielectric response", "method": {"name": "r²SCAN perturbation theory, at 0 K", "program": "dft", "known_error": "In our tests against measurements, in r²SCAN, electronic permittivities of main-group and closed-shell compounds were typically 4% too high (65 crystals), and static ones under 20 were 4% off (85, mostly measured at room temperature)."}, "notes": ["The indices and the reflectance, at normal incidence, hold well below the gap and above the vibrations, and the polarisability is by Clausius and Mossotti's relation. A single permittivity is a mean over directions, and the single index and the reflectance follow from the mean electronic permittivity. The principal indices are listed lowest first, and the birefringence is their spread.", "Tensors have x along a and y in the plane of a and b, and a Born tensor is that of the atom at its site's listed position, with a row for each direction of the field. An element's sites are numbered in the structure's order.", "The listed frequencies are harmonic, at Γ and transverse, with each degenerate set given once. Stability away from Γ wasn't calculated.", "The remaining notes are on the crystal's structure and ground state.", "The gap in r²SCAN is typically 20 to 30% too narrow, by our tests."], "caution": "Some of these results are doubtful; see the notes after them.", "structure": {"cell": {"a": 6.12, "b": 18.855, "c": 6.389}, "sites": [["Ba", "8d", 0.2467, 0.0786, 0.0035], ["Ge", "4c", 0.3378, 0.25, 0.4035], ["S", "4c", 0.2163, 0.25, 0.0664], ["S", "8d", 0.2451, 0.1458, 0.5197], ["F", "8d", 0.0011, 0.0014, 0.7472]], "relaxed_in": "r²SCAN", "starting_structure": "a guess, made by putting other elements into another crystal's structure, and relaxing or resizing it with learned potentials"}, "values": {"static_permittivity": 9.18, "electronic_permittivity": 3.96, "ionic_permittivity": 5.22, "refractive_index": 1.99, "principal_refractive_indices": [1.937, 1.962, 2.067], "birefringence": 0.13, "reflectance_below_the_gap": 0.11, "electronic_polarisability_Å3_per_formula_unit": 21.8, "static_permittivity_tensor": [[9.19, 0, 0], [0, 9.59, 0], [0, 0, 8.75]], "electronic_permittivity_tensor": [[4.27, 0, 0], [0, 3.85, 0], [0, 0, 3.75]], "born_charges_e": [{"site": "Ba", "mean": 2.82, "tensor": [[2.64, -0.13, -0.03], [-0.01, 3.19, -0.05], [0.01, 0.19, 2.64]]}, {"site": "Ge", "mean": 2.57, "tensor": [[3.13, 0, 0.86], [0, 2.45, 0], [-0.37, 0, 2.13]]}, {"site": "S1", "mean": -1.55, "tensor": [[-2.16, 0, -0.6], [0, -1.11, 0], [-0.65, 0, -1.38]]}, {"site": "S2", "mean": -1.71, "tensor": [[-1.75, -0.22, -0.03], [-0.22, -1.81, 0.29], [0.17, 0.56, -1.58]]}, {"site": "F", "mean": -1.62, "tensor": [[-1.37, 0, 0], [0.01, -2.05, -0.01], [0.04, 0, -1.43]]}], "infrared_active_frequencies_cm-1": [39, 71, 77, 79, 89, 90, 104, 105, 128, 131, 136, 140, 167, 171, 177, 184, 185, 186, 195, 195, 200, 207, 210, 232, 264, 280, 289, 313, 330, 334, 360, 383, 400, 451], "permittivity_that_each_adds": [0.06, 0.51, 0.01, 0.07, 0.0, 0.11, 0.04, 0.71, 0.01, 0.0, 0.02, 0.0, 0.22, 0.01, 0.23, 0.0, 0.01, 0.11, 0.0, 0.94, 0.53, 0.11, 0.02, 0.69, 0.36, 0.01, 0.15, 0.02, 0.0, 0.06, 0.11, 0.02, 0.02, 0.06], "other_optical_frequencies_cm-1": [34, 49, 52, 68, 74, 76, 80, 83, 86, 87, 87, 90, 93, 93, 97, 98, 106, 120, 123, 126, 135, 146, 147, 148, 152, 167, 172, 176, 177, 178, 180, 181, 187, 200, 204, 205, 207, 208, 208, 212, 229, 229, 232, 232, 248, 248, 250, 271, 272, 280, 289, 312, 334, 362, 383, 400, 431, 432, 466], "highest_polar_longitudinal_frequency_cm-1": 466}, "ground_state": {"method": "r²SCAN", "program": "dft", "energy_above_hull_meV_per_atom": 0, "magnetic_order": "none"}, "notes_on_the_results": {"notes": ["The k-mesh may be coarse for the vibrations. It wasn't refined further, since a small error in their forces would change the static permittivity by under 4%.", "Of the 5.22 that the ions add to the mean permittivity, 0.94 comes from the vibration at 195 cm⁻¹ (kinetic energy 77% F and 14% Ba), 0.71 from that at 105 cm⁻¹ (55% S, 27% Ba and 19% Ge) and 0.69 from that at 232 cm⁻¹ (54% S, 27% F and 14% Ge). The lowest vibration that adds 0.1 or more is at 71 cm⁻¹ (36% Ge, 33% Ba and 28% S), and adds 0.51. The polar vibrations' mean frequency, weighted by what each adds and taken over inverse squares, is 136 cm⁻¹. That leaves out those under 71 cm⁻¹, which together add only 0.06.", "The lowest optical vibration's kinetic energy is 82% Ba and 11% F, and the highest one's 63% S and 37% Ge.", "The structure's symmetry forbids piezoelectricity."]}, "run_times": {"this_property": ["r²SCAN DFPT Γ-point phonons, permittivity and Born charges with their ground state (32 atoms, 12 k-points, further k-points of its own for the field's response): 2.5 min on 16 vCPUs (Intel Xeon)."]}}